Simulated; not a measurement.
{"formula": "La5O4(SeO3)2Br3", "space_group": "C2/m", "property": "band gap", "method": {"name": "HSE06, without phonons or spin–orbit coupling, but for the values that name the coupling", "program": "dft", "known_error": "In our tests on crystals other than halides to which it gave 4 to 6 eV, HSE06 missed 14 measured band gaps by 0.4 eV on average, nearly always too narrow, and 28 edges of absorption by as much, either way."}, "notes": ["Coordinates of k are in the reciprocal axes of the conventional cell."], "values": {"band_gap_eV": 4.94, "gap_type": "indirect", "valence_top_at": "zone-boundary point k = (0.5, 0.5, −0.5)", "conduction_bottom_at": "Γ", "least_direct_gap_eV": 4.98, "least_direct_gap_at": "Γ", "band_gap_with_spin_orbit_eV": 4.88}, "structure": {"cell": {"a": 13.061, "b": 5.689, "c": 10.316, "beta": 94.03}, "sites": [["La", "2a", 0, 0, 0], ["La", "4i", 0.2954, 0, 0.1065], ["La", "4i", 0.3832, 0, 0.7596], ["Se", "4i", 0.0757, 0, 0.6967], ["Br", "2d", 0, 0.5, 0.5], ["Br", "4i", 0.1858, 0, 0.3725], ["O", "4i", 0.2006, 0, 0.7485], ["O", "8j", 0.039, 0.2307, 0.7936], ["O", "8j", 0.1486, 0.2543, 0.0603]], "relaxed_in": "r²SCAN", "starting_structure": "a guess, made by putting other elements into another crystal's structure, and relaxing or resizing it with learned potentials"}, "ground_state": {"method": "r²SCAN", "program": "dft", "energy_above_hull_meV_per_atom": 0, "band_gap_eV": 4.01, "magnetic_order": "none"}, "notes_on_the_results": {"notes": ["The gap with spin–orbit coupling is HSE06's, less the 0.06 eV that the coupling takes from the gap in r²SCAN on this structure."]}, "run_times": {"this_property": ["HSE06 single point with band energies (20 atoms, 24 k-points, bands at 5 k-points): 33 s on 16 vCPUs (Intel Xeon).", "r²SCAN+SOC single point with band energies (20 atoms, 30 k-points, with a search for the band edges over many further k-points): 50 s on 16 vCPUs (Intel Xeon).", "Together these used 22 vCPU-minutes.", "Of these, the runs added for a study of the band edges with spin–orbit coupling (methods run: r²SCAN+SOC) used 13 vCPU-minutes.", "A calculation may also rest on runs that weren't added for it."]}}